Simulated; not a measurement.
{"formula": "La10ZnSi5", "space_group": "Fmm2", "property": "Bader charges", "method": {"name": "r²SCAN, with Bader's analysis of the density", "program": "our DFT code", "known_error": "In our tests on over 100 crystals, our DFT code's and VASP's mean charges of an element differed by 0.01 e in the median, and by about 0.3 e at most, in perchlorates, where our DFT code's match a calculation with all the electrons."}, "notes": ["Sites are numbered by element in the order of the structure's list, and are given only where an element's atoms differ by 0.05 e or more.", "A Bader charge is not an oxidation state: in a salt it's usually smaller, and in an alloy it also counts how the atoms share the space.", "Our own script averages the atoms' charges, and gives any maximum of the density on a bond between two like atoms of a non-metal or metalloid to those atoms.", "The remaining notes are on the crystal's structure and ground state.", "r²SCAN can give a metal moments that are too large, or that the real one lacks, and can choose the wrong order."], "caution": "Some of these results are doubtful; see the notes after them.", "structure": {"cell": {"a": 11.326, "b": 14.063, "c": 11.444}, "sites": [["La", "8c", 0, 0.1497, 0], ["La", "8c", 0, 0.1503, 0.3459], ["La", "8d", 0.2547, 0, 0.9249], ["La", "16e", 0.1809, 0.1477, 0.6786], ["Zn", "4a", 0, 0, 0.5668], ["Si", "4a", 0, 0, 0.7935], ["Si", "8b", 0.25, 0.25, 0.4263], ["Si", "8d", 0.1111, 0, 0.1728]], "relaxed_in": "r²SCAN", "starting_structure": "a guess, made by putting other elements into another crystal's structure, and relaxing or resizing it with learned potentials"}, "values": {"mean_charges_e": null}, "ground_state": {"method": "r²SCAN", "program": "our DFT code", "energy_above_hull_meV_per_atom": 9, "magnetic_order": "ferromagnetic", "kind_of_order_is_decided_in_this_method": false}, "notes_on_the_results": {"notes": ["A run for this analysis departs from the ground state's: a moment differs by 0.27 μB. So one of the two isn't converged, or they are in different states. For that reason its figures, which follow, don't count as the crystal's values.", "Bader charges, in e, as each element's mean: La +1.02, Zn −1.27 and Si −1.78.", "Where an element's atoms differ, their charges by site are: La1 +1.07, La2 +0.96, La3 +1.10, La4 +0.98, Si1 −1.71, Si2 −1.99 and Si3 −1.60.", "The atoms' regions have mean volumes, in Å³, of: La 27.1, Zn 27.3 and Si 31.5.", "The remaining notes are on the crystal's structure and ground state.", "The magnetic order is undecided, since the lowest states are too close to rank with confidence."]}, "run_times": {"this_property": ["Our DFT code, r²SCAN single point with Bader charges, 2 runs (16 atoms, 6×6×6 k-mesh, spin-polarised): 3.8 to 6.1 min each on 16 vCPUs (AMD EPYC)."]}}